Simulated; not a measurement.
{"material": "P2₁ Te₂O₅(100) on P-3m1 BaMg₂As₂(0001)", "family": "junctions of semiconductors and insulators", "design": {"substrate": "BaMg2As2", "film": "Te2O5", "fit": 1}, "method": "One abrupt interface between two stoichiometric slabs in vacuum, at 0 K, with the film strained to the substrate. Indices are on the axes of each space group's standard setting. Each crystal was relaxed beforehand in r²SCAN+rVV10 in VASP. The learned potential PET-MAD ranked its faces and endings, and with D3 chose the arrangement, and but for magnetic metals and some other magnets set the film's thinning and inner displacements and each slab's far face, which DFT holds as they are. r²SCAN+rVV10 in our DFT code (PAW, 480 eV, dipole correction) relaxed up to 6 Å on each side of the interface, and the same atoms of each slab alone, for up to three pairs of endings. The values are those of the pair with the highest work of separation less the cost of its two cuts, which is the potential's less what the bare slabs gain in DFT. Band edges are those of the unstrained bulk crystals in HSE06, plus any spin–orbit shift from r²SCAN in VASP, lined up by the atoms' potentials in each slab's middle, and followed to the interface along any field there.", "check_against_measurements": {"summary": "The valence offsets were compared with published measurements on 103 pairs, whatever face was measured, and the conduction offsets on 40, many of them derived from measured gaps. They were 0.91 and 0.93 eV off (root mean square). Half of the valence offsets were within 0.38 eV, but 19 missed by over 1 eV, and the worst by 3.9 eV. Sorted afterwards, those with a face that is said to be made neutral by a partly filled plane, or with a warning of a field, did no better than predicting no change, and those with a gap of over 6 eV were about 1.2 eV off. The work and the dipole are unchecked. About a fifth of the library was added after this comparison: most of its magnets, ordered alloys and semimetals, every crystal of over 24 atoms, and those with Pr, Nd or a noble gas.", "properties": {"valence offset": {"bar": "missed, with a mean error in a change of 0.92 eV, against a bar of 0.35 and 1.76 for predicting no change", "least_change_taken_as_resolved": "0.95 eV"}, "conduction offset": {"bar": "missed, with a mean error in a change of 0.70 eV, against a bar of 0.35 and 1.42 for predicting no change", "least_change_taken_as_resolved": "0.95 eV"}}}, "warnings": ["Nothing tests how far the two crystals would react in time, or whether this interface could be grown. Other faces, endings or oxygen contents can give very different values."], "caution": "Some of these results are doubtful; see the notes after them.", "substrate": {"formula": "BaMg2As2", "space_group": "P-3m1", "lattice_lengths_A": [4.468, 4.468, 7.729], "face": "(0001)", "cells_in_the_ending": 1, "outer_planes_before_relaxing": "Mg, As at 0.8 Å, Ba at 2.9 Å", "on_the_relaxed_bare_face": "each element's outermost atom lies at a depth of 0.0 Å for Mg, 0.6 Å for As and 2.8 Å for Ba", "hse06_gap_eV": 1.57, "r2scan_rvv10_gap_without_spin_orbit_coupling_eV": 1.4, "spin_orbit_coupling_included": true, "bare_ionisation_energy_eV": 4.26, "bare_electron_affinity_eV": 2.69}, "film": {"formula": "Te2O5", "space_group": "P2_1", "lattice_lengths_A": [5.371, 4.681, 7.903], "face": "(100)", "cells_in_the_ending": 1, "outer_planes_before_relaxing": "O, O at 0.6 Å, Te at 1.1 Å, TeO₂ at 1.7 Å", "on_the_relaxed_bare_face": "each element's outermost atom lies at a depth of 0.0 Å for O and 1.6 Å for Te", "note": "The lattice lengths are the unstrained crystal's, and the bare levels the strained film's.", "hse06_gap_eV": 3.33, "r2scan_rvv10_gap_without_spin_orbit_coupling_eV": 2.56, "spin_orbit_coupling_included": true, "bare_ionisation_energy_eV": 9.49, "bare_electron_affinity_eV": 6.15}, "fit": "1 cell of Te₂O₅(100) on 2 of BaMg₂As₂(0001), with [010] along [11-20], in 34.6 Å² and 86 atoms; the film is strained by −2.1% and −4.5% in the plane and +2.0% along its normal", "values": {"valence_offset_eV": -2.83, "conduction_offset_eV": -1.06, "work_of_separation_J_per_m2": 2.38, "shortest_distance_across_A": 1.91, "interface_dipole_eV": 2.4, "alignment": "staggered (type II), with the lower conduction edge in Te₂O₅ and the higher valence edge in BaMg₂As₂"}, "standard_errors": {"work_of_separation_J_per_m2": 0.02, "valence_offset_eV": 0.01, "conduction_offset_eV": 0.01, "interface_dipole_eV": 0.01, "shortest_distance_across_A": 0.01}, "definitions": {"valence_offset_eV": "The film's valence edge less the substrate's.", "conduction_offset_eV": "The film's conduction edge less the substrate's.", "work_of_separation_J_per_m2": "The energy to part the interface into two relaxed slabs, with the film still strained.", "shortest_distance_across_A": "The shortest distance between an atom of the substrate and one of the film.", "interface_dipole_eV": "How far joining raises the film's levels against the substrate's, from where a common vacuum level puts them.", "standard_errors": "Rough allowances for tied endings, a field in a slab, charge in r²SCAN's bands or a semimetal's gap on the k-mesh. They aren't statistical, and leave out the method's own error."}, "search": ["the learned potential PET-MAD, with D3's dispersion, relaxed 32 placings of 2 pairs of endings, and has a work of separation of 2.60 J/m² for this one", "BaMg₂As₂ ends, before relaxing and in one cell of its face, in Mg, As at 0.8 Å, Ba at 2.9 Å", "Te₂O₅ ends, before relaxing and in one cell of its face, in O, O at 0.6 Å, Te at 1.1 Å, TeO₂ at 1.7 Å", "Te₂O₅ is chiral, and the search may have laid it in either hand"], "other_endings": ["in the same DFT with Te₂O₅ ending in O, O at 1.0 Å, Te at 1.4 Å, TeO₂ at 2.0 Å, which ranks 0.00 J/m² behind: valence offset −2.80 eV, conduction offset −1.04 eV, dipole +2.43 eV and work of separation 2.35 J/m², with a bare ionisation energy of 9.49 eV for Te₂O₅ and O–As nearest across (its joined cell's furthest atom, of O, moved 1.99 Å; less sure, for a rearranged joined cell, the start of a reaction or of mixing and a slab that may have changed form)", "another pair of endings ties with the first, in this ranking or in the potential's alone, so its values could have come first"], "bonding": "shortest distance across 1.91 Å (O–As, the film's atom first); contacts within 1.17 times their covalent radii and 0.7 Å of both atoms' shortest: O–As 2.9 per nm² at 1.91 Å, O–Mg 11.6 per nm² at 1.98–2.08 Å", "structure": {"cell_A": [[4.468, 0.0, 0.0], [0.0, 7.739, 0.0], [0.0, 0.0, 57.6]], "symbols": "Mg As Ba As Mg Mg As Ba As Mg Mg As Ba As Mg Mg As Ba As Mg Mg As Ba As Mg Mg As Ba As Mg O O Te O Te O O O O Te O Te O O O O Te O Te O O O O Te O Te O O O O Te O Te O O O O Te O Te O O O O Te O Te O O O O Te O Te O O", "substrate_atoms": 30, "positions_from_the_learned_potential_A": [[2.23, 1.29, 6.98], [4.46, 2.58, 7.56], [0.0, 0.0, 9.75], [2.23, 1.29, 11.86], [0.0, 2.58, 12.66], [2.23, 1.29, 14.55], [0.0, 2.58, 15.35], [0.0, 0.0, 17.47], [2.23, 1.29, 19.59], [0.0, 2.58, 20.39], [2.23, 1.29, 22.28], [0.0, 2.58, 23.08], [0.01, 0.02, 25.23], [1.95, 1.25, 27.26], [3.82, 3.51, 29.12], [4.46, 5.16, 6.98], [2.23, 6.45, 7.56], [2.24, 3.87, 9.75], [4.47, 5.16, 11.86], [2.23, 6.45, 12.66], [4.47, 5.16, 14.55], [2.23, 6.45, 15.35], [2.23, 3.87, 17.47], [4.47, 5.16, 19.59], [2.23, 6.45, 20.39], [4.47, 5.16, 22.28], [2.23, 6.45, 23.08], [2.21, 3.84, 25.21], [4.41, 5.13, 27.2], [2.15, 6.39, 27.86], [1.78, 3.24, 50.62], [0.64, 5.37, 49.38], [1.62, 3.8, 48.93], [2.63, 2.24, 48.29], [4.24, 6.87, 48.31], [1.4, 0.06, 48.27], [2.77, 4.87, 47.78], [0.49, 3.25, 47.42], [3.64, 0.36, 46.72], [2.01, 1.3, 46.72], [0.39, 5.88, 46.74], [3.87, 4.36, 46.17], [2.98, 2.8, 45.65], [2.87, 5.59, 45.06], [0.64, 4.05, 44.76], [0.82, 6.88, 44.05], [1.64, 5.26, 43.62], [2.6, 3.7, 43.05], [4.17, 0.52, 42.98], [1.25, 1.58, 43.01], [2.75, 6.3, 42.37], [0.52, 4.72, 42.1], [3.49, 1.69, 41.46], [1.94, 2.76, 41.49], [0.36, 7.32, 41.42], [3.87, 5.76, 40.86], [3.06, 4.14, 40.42], [2.88, 6.98, 39.74], [0.63, 5.42, 39.45], [0.82, 0.52, 38.77], [1.64, 6.63, 38.33], [2.6, 5.07, 37.76], [4.17, 1.89, 37.7], [1.25, 2.96, 37.72], [2.75, 7.68, 37.08], [0.52, 6.09, 36.81], [3.49, 3.07, 36.18], [1.94, 4.14, 36.2], [0.36, 0.95, 36.14], [3.87, 7.13, 35.57], [3.06, 5.51, 35.13], [2.95, 0.56, 34.29], [0.71, 6.79, 34.21], [0.81, 1.78, 33.29], [1.66, 0.13, 32.95], [2.55, 6.24, 32.39], [3.97, 3.0, 32.38], [0.88, 4.31, 32.56], [2.73, 1.11, 31.56], [0.4, 7.3, 31.58], [3.06, 4.26, 30.78], [1.51, 5.39, 30.99], [0.22, 2.41, 30.64], [3.85, 0.53, 29.99], [2.49, 6.83, 29.74], [2.75, 1.88, 28.83]], "relaxed_positions_A": [[2.23, 1.29, 6.98], [4.46, 2.58, 7.56], [0.0, 0.0, 9.75], [2.23, 1.29, 11.86], [0.0, 2.58, 12.66], [2.23, 1.29, 14.55], [0.0, 2.58, 15.35], [0.0, 0.0, 17.47], [2.23, 1.29, 19.59], [0.0, 2.58, 20.39], [2.23, 1.29, 22.28], [0.0, 2.58, 23.08], [-0.03, 0.03, 25.2], [1.87, 1.25, 27.3], [3.86, 3.49, 29.1], [4.46, 5.16, 6.98], [2.23, 6.45, 7.56], [2.24, 3.87, 9.75], [4.47, 5.16, 11.86], [2.23, 6.45, 12.66], [4.47, 5.16, 14.55], [2.23, 6.45, 15.35], [2.23, 3.87, 17.47], [4.47, 5.16, 19.59], [2.23, 6.45, 20.39], [4.47, 5.16, 22.28], [2.23, 6.45, 23.08], [2.2, 3.84, 25.19], [4.39, 5.14, 27.21], [2.12, 6.39, 27.86], [1.81, 3.26, 50.61], [0.67, 5.4, 49.37], [1.65, 3.82, 48.92], [2.65, 2.27, 48.28], [4.27, 6.89, 48.3], [1.43, 0.09, 48.27], [2.8, 4.9, 47.77], [0.52, 3.28, 47.41], [3.67, 0.38, 46.71], [2.04, 1.32, 46.72], [0.42, 5.91, 46.73], [3.89, 4.39, 46.16], [3.01, 2.83, 45.64], [2.9, 5.61, 45.05], [0.66, 4.08, 44.75], [0.85, 6.91, 44.05], [1.67, 5.28, 43.61], [2.63, 3.72, 43.04], [4.2, 0.54, 42.98], [1.28, 1.61, 43.0], [2.78, 6.33, 42.36], [0.55, 4.74, 42.09], [3.52, 1.72, 41.45], [1.97, 2.78, 41.48], [0.39, 7.34, 41.42], [3.9, 5.78, 40.85], [3.08, 4.16, 40.41], [2.9, 7.01, 39.73], [0.66, 5.44, 39.44], [0.85, 0.54, 38.76], [1.67, 6.66, 38.32], [2.63, 5.1, 37.75], [4.2, 1.92, 37.69], [1.28, 2.99, 37.71], [2.78, 7.7, 37.07], [0.55, 6.12, 36.8], [3.52, 3.09, 36.17], [1.97, 4.16, 36.19], [0.39, 0.98, 36.13], [3.9, 7.16, 35.56], [3.08, 5.54, 35.12], [2.96, 0.56, 34.31], [0.74, 6.82, 34.24], [0.85, 1.78, 33.29], [1.69, 0.13, 32.95], [2.58, 6.25, 32.43], [4.01, 3.0, 32.36], [0.92, 4.3, 32.57], [2.77, 1.09, 31.58], [0.45, 7.28, 31.62], [3.11, 4.27, 30.8], [1.56, 5.4, 31.02], [0.25, 2.39, 30.65], [3.86, 0.52, 29.97], [2.49, 6.84, 29.75], [2.78, 1.84, 28.87]], "largest_force_eV_per_A": 0.029}, "notes_on_the_results": {"warnings": ["The joined cell has rearranged, moving an atom of Mg in BaMg₂As₂ by 1.5 Å, and another search could end elsewhere.", "The crystals have begun to react or mix, and the values include that. These atoms have lost at least half of their shortest bonds to their own crystal, and are bonded to the other: 1 As of BaMg₂As₂ (from Mg to O).", "Alone, the slab of Te₂O₅ has rearranged, moving an atom of O by 2.1 Å. Its bare levels are that slab's, and the work is measured against it.", "In the joined cell, through much of the slab of Te₂O₅, some distances between neighbours have changed by about 0.3 Å beyond any strain, so it may no longer have the structure that is named."]}, "run_times": ["structure search with the learned potential PET-MAD and D3 (86 atoms): 397 s on 16 vCPUs (AMD EPYC).", "r²SCAN+rVV10 potentials and edges of a bulk crystal in our DFT code, 2 runs (5 to 14 atoms): 4 to 13 s each on 16 vCPUs (AMD EPYC).", "HSE06 band edges of a bulk crystal in our DFT code, 2 runs (5 to 14 atoms): 6 to 17 s each on 16 vCPUs (AMD EPYC).", "r²SCAN+rVV10 relaxation of a slab in our DFT code, 5 runs (30 to 86 atoms): 21 to 217 s each on 16 vCPUs (AMD EPYC, Intel Xeon).", "r²SCAN+rVV10 single point of a slab in our DFT code, 5 runs (30 to 86 atoms): 30 to 129 s each on 16 vCPUs (AMD EPYC, Intel Xeon)."]}